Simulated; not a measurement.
{"material": "amorphous Si₄₅Y₃₉Ta₁₆ oxynitride with 25% N", "family": "silicate, aluminate and oxynitride glasses", "design": {"Al": 0, "Mg": 0, "Sr": 0, "La": 0, "Y": 39, "Sc": 0, "Ta": 16, "Ti": 0, "nitrogen": 25}, "nominal_atomic_percent": {"Si": 16.82, "Y": 14.58, "Ta": 5.98, "O": 46.97, "N": 15.66}, "method": "One small cell of this glass, which a learned potential quenched from the melt. r²SCAN in the DFT code relaxed the atoms without spin, in a cell whose volume the potential had set, and HSE06 was run on the result. A gap lies between a cell's highest filled and lowest empty levels at Γ, so tail and defect states count. The formation energy is from the elements' crystals and O₂ and N₂ molecules, with no correction. The quench is many orders of magnitude faster than any real melt's, and the glass has no hydrogen or pores, so a deposited film may be denser or lighter. This composition may crystallise, unmix or lose nitrogen when it is really melted.", "check_against_measurements": "None of these values has been checked against measurements.", "atoms_in_the_cell": {"N": 13, "O": 39, "Si": 14, "Ta": 5, "Y": 12}, "shows_crystalline_order": false, "formation_energy_ev_per_atom": -2.741, "r2scan_gap_ev": 3.232, "hse06_gap_ev": 4.22, "relaxation": {"converged": true, "steps": 21, "energy_change_ev": -0.591, "largest_force_left_ev_per_angstrom": 0.063}, "structure_from_the_learned_potential": {"cubic_cell_side_angstrom": 10.368, "positions_angstrom": {"N": [[0.369, 10.247, 5.698], [5.251, 2.273, 6.972], [4.561, 2.597, 3.309], [6.559, 0.994, 2.198], [8.702, 6.508, 2.186], [8.834, 3.746, 8.508], [9.147, 1.165, 3.668], [9.66, 6.424, 4.567], [6.079, 3.286, 9.36], [1.932, 3.918, 3.135], [2.49, 9.157, 0.424], [0.171, 8.873, 3.037], [7.949, 8.213, 0.061]], "O": [[4.05, 7.434, 9.262], [9.934, 9.732, 8.482], [4.472, 5.374, 4.401], [3.671, 3.314, 0.409], [0.256, 2.96, 5.296], [1.137, 1.778, 7.681], [5.572, 9.828, 7.035], [7.326, 6.571, 4.714], [1.724, 6.638, 10.01], [6.773, 5.696, 0.26], [4.073, 0.036, 2.428], [9.258, 4.125, 3.792], [6.227, 8.562, 2.661], [3.315, 0.459, 6.396], [0.614, 3.92, 10.052], [3.827, 7.943, 4.465], [2.119, 1.292, 3.875], [5.455, 0.436, 4.718], [3.721, 4.703, 8.349], [1.85, 8.692, 7.607], [1.008, 6.247, 2.774], [2.115, 5.983, 5.432], [4.319, 6.803, 6.682], [7.424, 7.777, 6.816], [2.846, 3.042, 5.478], [3.54, 1.223, 9.219], [5.768, 9.733, 9.944], [6.564, 4.677, 6.978], [0.717, 0.89, 0.462], [6.923, 4.565, 3.205], [3.425, 6.839, 1.55], [9.939, 7.843, 6.673], [8.61, 0.038, 1.181], [8.342, 2.701, 1.299], [7.859, 2.725, 5.623], [0.462, 5.342, 7.768], [7.941, 1.195, 8.236], [9.337, 6.036, 9.922], [8.478, 8.965, 4.805]], "Si": [[5.158, 1.017, 3.158], [9.765, 9.919, 4.256], [0.363, 9.184, 7.122], [2.989, 7.559, 0.161], [8.132, 6.576, 0.527], [10.059, 7.211, 3.045], [8.659, 7.451, 5.677], [8.256, 1.342, 2.139], [10.014, 4.827, 9.043], [3.702, 6.486, 5.202], [2.943, 2.74, 3.847], [9.136, 2.648, 4.626], [4.932, 0.783, 6.281], [8.164, 5.578, 3.588]], "Ta": [[4.317, 2.957, 8.805], [7.3, 2.98, 7.789], [6.784, 9.443, 1.141], [0.858, 4.872, 4.38], [1.649, 1.469, 5.955]], "Y": [[5.684, 5.945, 8.461], [2.109, 4.877, 1.056], [0.06, 9.215, 0.338], [7.516, 9.417, 8.358], [5.77, 3.874, 5.045], [9.985, 1.916, 9.28], [2.694, 8.654, 2.772], [6.281, 3.608, 1.292], [3.757, 9.568, 8.509], [6.034, 8.415, 4.927], [2.758, 1.163, 0.913], [2.244, 6.399, 7.803]]}}, "structure_relaxed_by_dft": {"cubic_cell_side_angstrom": 10.368, "positions_angstrom": {"N": [[0.312, 10.238, 5.736], [5.205, 2.283, 6.987], [4.403, 2.634, 3.446], [6.473, 1.068, 2.229], [8.843, 6.414, 2.149], [8.81, 3.745, 8.422], [9.077, 1.163, 3.696], [9.851, 6.379, 4.491], [6.033, 3.411, 9.335], [1.697, 4.118, 3.374], [2.513, 9.065, 0.36], [0.118, 8.952, 3.017], [8.089, 8.262, 0.169]], "O": [[4.104, 7.426, 9.147], [9.9, 9.696, 8.498], [4.389, 5.333, 4.336], [3.522, 3.284, 0.36], [0.077, 2.797, 5.566], [1.174, 1.675, 7.801], [5.578, 9.818, 7.022], [7.489, 6.528, 4.739], [1.842, 6.505, 9.883], [6.901, 5.716, 0.214], [3.976, 0.061, 2.483], [9.226, 4.089, 4.058], [6.249, 8.541, 2.664], [3.309, 0.477, 6.383], [0.575, 3.958, 9.961], [3.898, 7.935, 4.415], [1.993, 1.443, 3.982], [5.435, 0.427, 4.722], [3.752, 4.693, 8.265], [1.839, 8.687, 7.595], [1.195, 6.76, 2.274], [2.128, 6.095, 5.447], [4.399, 6.796, 6.606], [7.459, 7.778, 6.812], [2.514, 3.255, 5.612], [3.676, 1.153, 9.246], [5.809, 9.653, 9.967], [6.583, 4.676, 6.906], [0.721, 0.91, 0.497], [6.991, 4.599, 3.19], [3.604, 6.735, 1.381], [9.965, 7.784, 6.671], [8.568, 0.137, 1.177], [8.364, 2.759, 1.356], [7.727, 2.584, 5.673], [0.496, 5.189, 7.526], [7.887, 1.197, 8.322], [9.393, 6.101, 9.734], [8.487, 8.943, 4.803]], "Si": [[5.05, 1.065, 3.195], [9.744, 9.935, 4.246], [0.336, 9.146, 7.152], [3.055, 7.48, 0.056], [8.264, 6.586, 0.49], [10.189, 7.228, 2.978], [8.702, 7.439, 5.648], [8.177, 1.388, 2.178], [10.03, 4.827, 8.892], [3.716, 6.491, 5.157], [2.792, 2.877, 3.978], [9.038, 2.555, 4.74], [4.938, 0.79, 6.284], [8.307, 5.549, 3.581]], "Ta": [[4.288, 2.964, 8.818], [7.261, 2.952, 7.752], [6.814, 9.443, 1.175], [0.791, 4.68, 4.905], [1.597, 1.397, 6.044]], "Y": [[5.71, 5.853, 8.421], [2.001, 4.92, 1.088], [0.076, 9.244, 0.44], [7.536, 9.397, 8.39], [5.791, 3.929, 5.003], [9.917, 1.903, 9.329], [2.729, 8.463, 2.663], [6.393, 3.733, 1.243], [3.747, 9.541, 8.479], [6.06, 8.428, 4.943], [2.8, 1.098, 0.857], [2.3, 6.384, 7.734]]}}, "run_times": ["a learned potential's quench at 7 K/ps in LAMMPS, 4 melts to a run, 4 runs (399 to 401 atoms): 2,726 to 4,546 s each on 4 vCPUs (AMD EPYC, Intel Xeon).", "a learned potential's quench of 6 small cells in LAMMPS (83 atoms): 291 s on 4 vCPUs (AMD EPYC).", "r²SCAN relaxation, 6 runs (83 atoms): 76 to 144 s each on 16 vCPUs (AMD EPYC, Intel Xeon).", "r²SCAN single point, 6 runs (83 atoms): 9 to 27 s each on 16 vCPUs (Intel Xeon).", "HSE06 single point, 6 runs (83 atoms): 15 to 53 s each on 16 vCPUs (AMD EPYC, Intel Xeon)."]}